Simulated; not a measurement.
{"series": "Diffusion of C along the Σ11 (332)[1-10] symmetric tilt boundary of metals", "what_changes": "the host", "about": "These values are gathered from the members' own records, and the series may have further members that aren't given here. A pair of members is compared in the methods that have both. The methods disagree on it if two put it in opposite orders, each by more than any stated margin, and it's otherwise too close to tell if one is within that margin. Signs are counted likewise. A percentage is null where the mean size is within the margin. Agreement between methods doesn't show that they're right.", "quantities": [{"quantity": "activation energy in the easiest direction, in eV", "methods_and_checks": ["r²SCAN forms and saddles in the DFT code, from a learned potential's search, with the other methods as single points on those structures, scaled to their own lattices. They're at 0 K, with one defect in a small periodic cell. Each activation energy counts from the lowest state in its own cell, so a boundary that binds the mover can have a higher one than the crystal and still carry more. H, B, C, N and O were made to travel only as interstitials. This sort missed its lab check, of activation energies in metals. Differences between guests in one metal were off by 0.41 eV, or 148% of their measured size. Differences between metals' self-diffusion were off by 0.50 eV, or 54% of their measured size. Most guests' measurements are of the triple product, which includes segregation, and were compared with the route's top over the guest in the perfect crystal. The median of three of our higher-energy boundaries stood for a polycrystal. Each was taken in its easiest direction, though a real polycrystal needs the harder ones too."], "members": [{"member": "Cu (fcc)", "r²SCAN": 0.74, "PBEsol": 0.78, "RPBE": 0.59}, {"member": "Mo (bcc)", "r²SCAN": 1.19, "PBEsol": 1.27, "RPBE": 1.18}, {"member": "W (bcc)", "r²SCAN": 1.33, "PBEsol": 1.39, "RPBE": 1.29}], "agreement": {"margin": 0.05, "all methods": {"on_each_member's_sign": {"agree": 3, "disagree": 0}, "on_each_pair's_order": {"agree": 3, "disagree": 0}}, "PBEsol against r²SCAN": {"on_each_member's_sign": {"agree": 3, "disagree": 0}, "on_each_pair's_order": {"agree": 3, "disagree": 0}, "mean_difference": 0.06, "mean_absolute_difference_as_percent_of_the_mean_size": 5.5, "mean_absolute_difference_in_changes_between_members_as_percent_of_their_mean_size": 6.8}, "RPBE against r²SCAN": {"on_each_member's_sign": {"agree": 3, "disagree": 0}, "on_each_pair's_order": {"agree": 3, "disagree": 0}, "mean_difference": -0.0667, "mean_absolute_difference_as_percent_of_the_mean_size": 6.1, "mean_absolute_difference_in_changes_between_members_as_percent_of_their_mean_size": 23.7}}}, {"quantity": "segregation energy of the lowest state, in eV (negative where it's bound)", "methods_and_checks": ["r²SCAN forms and saddles in the DFT code, from a learned potential's search, with the other methods as single points on those structures, scaled to their own lattices. They're at 0 K, with one defect in a small periodic cell. Each activation energy counts from the lowest state in its own cell, so a boundary that binds the mover can have a higher one than the crystal and still carry more. H, B, C, N and O were made to travel only as interstitials. This sort missed its lab check, of activation energies in metals. Differences between guests in one metal were off by 0.41 eV, or 148% of their measured size. Differences between metals' self-diffusion were off by 0.50 eV, or 54% of their measured size. Most guests' measurements are of the triple product, which includes segregation, and were compared with the route's top over the guest in the perfect crystal. The median of three of our higher-energy boundaries stood for a polycrystal. Each was taken in its easiest direction, though a real polycrystal needs the harder ones too."], "members": [{"member": "Cu (fcc)", "r²SCAN": -0.93, "PBEsol": -0.96, "RPBE": -0.64}, {"member": "Mo (bcc)", "r²SCAN": -2.14, "PBEsol": -2.15, "RPBE": -1.98}, {"member": "W (bcc)", "r²SCAN": -2.8, "PBEsol": -2.78, "RPBE": -2.59}], "agreement": {"margin": 0.05, "all methods": {"on_each_member's_sign": {"agree": 3, "disagree": 0}, "on_each_pair's_order": {"agree": 3, "disagree": 0}}, "PBEsol against r²SCAN": {"on_each_member's_sign": {"agree": 3, "disagree": 0}, "on_each_pair's_order": {"agree": 3, "disagree": 0}, "mean_difference": -0.00667, "mean_absolute_difference_as_percent_of_the_mean_size": 1.0, "mean_absolute_difference_in_changes_between_members_as_percent_of_their_mean_size": 2.7}, "RPBE against r²SCAN": {"on_each_member's_sign": {"agree": 3, "disagree": 0}, "on_each_pair's_order": {"agree": 3, "disagree": 0}, "mean_difference": 0.22, "mean_absolute_difference_as_percent_of_the_mean_size": 11.2, "mean_absolute_difference_in_changes_between_members_as_percent_of_their_mean_size": 7.0}}}, {"quantity": "activation energy in the easiest direction less the perfect crystal's, in eV", "methods_and_checks": ["r²SCAN forms and saddles in the DFT code, from a learned potential's search, with the other methods as single points on those structures, scaled to their own lattices. They're at 0 K, with one defect in a small periodic cell. Each activation energy counts from the lowest state in its own cell, so a boundary that binds the mover can have a higher one than the crystal and still carry more. H, B, C, N and O were made to travel only as interstitials. This sort missed its lab check, of activation energies in metals. Differences between guests in one metal were off by 0.41 eV, or 148% of their measured size. Differences between metals' self-diffusion were off by 0.50 eV, or 54% of their measured size. Most guests' measurements are of the triple product, which includes segregation, and were compared with the route's top over the guest in the perfect crystal. The median of three of our higher-energy boundaries stood for a polycrystal. Each was taken in its easiest direction, though a real polycrystal needs the harder ones too."], "members": [{"member": "Cu (fcc)", "r²SCAN": -0.42, "PBEsol": -0.42, "RPBE": -0.47}, {"member": "Mo (bcc)", "r²SCAN": -0.13, "PBEsol": -0.06, "RPBE": -0.06}, {"member": "W (bcc)", "r²SCAN": -0.27, "PBEsol": -0.17, "RPBE": -0.18}], "agreement": {"margin": 0.05, "all methods": {"on_each_member's_sign": {"agree": 3, "disagree": 0}, "on_each_pair's_order": {"agree": 3, "disagree": 0}}, "PBEsol against r²SCAN": {"on_each_member's_sign": {"agree": 3, "disagree": 0}, "on_each_pair's_order": {"agree": 3, "disagree": 0}, "mean_difference": 0.0567, "mean_absolute_difference_as_percent_of_the_mean_size": 20.7, "mean_absolute_difference_in_changes_between_members_as_percent_of_their_mean_size": 34.5}, "RPBE against r²SCAN": {"on_each_member's_sign": {"agree": 3, "disagree": 0}, "on_each_pair's_order": {"agree": 3, "disagree": 0}, "mean_difference": 0.0367, "mean_absolute_difference_as_percent_of_the_mean_size": 25.6, "mean_absolute_difference_in_changes_between_members_as_percent_of_their_mean_size": 48.3}}}, {"quantity": "activation energy of that mover's dilute flux in the easiest direction less the perfect crystal's, in eV (with the segregation energy counted)", "methods_and_checks": ["r²SCAN forms and saddles in the DFT code, from a learned potential's search, with the other methods as single points on those structures, scaled to their own lattices. They're at 0 K, with one defect in a small periodic cell. Each activation energy counts from the lowest state in its own cell, so a boundary that binds the mover can have a higher one than the crystal and still carry more. H, B, C, N and O were made to travel only as interstitials. This sort missed its lab check, of activation energies in metals. Differences between guests in one metal were off by 0.41 eV, or 148% of their measured size. Differences between metals' self-diffusion were off by 0.50 eV, or 54% of their measured size. Most guests' measurements are of the triple product, which includes segregation, and were compared with the route's top over the guest in the perfect crystal. The median of three of our higher-energy boundaries stood for a polycrystal. Each was taken in its easiest direction, though a real polycrystal needs the harder ones too."], "members": [{"member": "Cu (fcc)", "r²SCAN": -1.34, "PBEsol": -1.38, "RPBE": -1.11}, {"member": "Mo (bcc)", "r²SCAN": -2.27, "PBEsol": -2.22, "RPBE": -2.04}, {"member": "W (bcc)", "r²SCAN": -3.08, "PBEsol": -2.94, "RPBE": -2.77}], "agreement": {"margin": 0.05, "all methods": {"on_each_member's_sign": {"agree": 3, "disagree": 0}, "on_each_pair's_order": {"agree": 3, "disagree": 0}}, "PBEsol against r²SCAN": {"on_each_member's_sign": {"agree": 3, "disagree": 0}, "on_each_pair's_order": {"agree": 3, "disagree": 0}, "mean_difference": 0.05, "mean_absolute_difference_as_percent_of_the_mean_size": 3.4, "mean_absolute_difference_in_changes_between_members_as_percent_of_their_mean_size": 10.3}, "RPBE against r²SCAN": {"on_each_member's_sign": {"agree": 3, "disagree": 0}, "on_each_pair's_order": {"agree": 3, "disagree": 0}, "mean_difference": 0.257, "mean_absolute_difference_as_percent_of_the_mean_size": 11.5, "mean_absolute_difference_in_changes_between_members_as_percent_of_their_mean_size": 4.6}}}]}